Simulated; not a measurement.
{"material": "amorphous Sb₁₆Se₇₀.₆Te₁₃.₄", "family": "chalcogenide glasses", "design": {"Ge": 0, "As": 0, "Sb": 16, "Si": 0, "Ga": 0, "chalcogens": {"Se": 84, "Te": 16}}, "nominal_atomic_percent": {"Sb": 16, "Se": 70.56, "Te": 13.44}, "method": "One small cell of this glass. Two learned potentials were used, both NEPs fitted to r²SCAN-D3. The second is the first, fitted further with 1,739 structures of Sb with S, Se or Te. The second quenched this cell from the melt, at the density of its own larger glasses. The first's quench, which is also among the runs, only gave the glass's own record its density. r²SCAN-D3 in the DFT code relaxed the atoms without spin, with the volume held, and HSE06 was run on the result. A gap lies between a cell's highest filled and lowest empty levels at Γ. The gap without tail states leaves about four orbitals per hundred atoms out of each band. The formation energy is from the elements' crystals, with no correction. The quench is many orders of magnitude faster than any real melt's, and the glass has no hydrogen or pores, so a deposited film may be denser or lighter. This composition may crystallise or unmix when it is really melted. The potentials' structures are approximate, which can leave the gaps a little too narrow, and the second's haven't been compared with measurements. No glass with Sb and without Ge was compared with measurements.", "check_against_measurements": "None of these values has been checked against measurements.", "atoms_in_the_cell": {"Sb": 14, "Se": 58, "Te": 11}, "shows_crystalline_order": false, "formation_energy_ev_per_atom": -0.032, "r2scan_gap_ev": null, "r2scan_gap_without_tail_states_ev": 1.571, "hse06_gap_ev": null, "hse06_gap_without_tail_states_ev": 2.055, "relaxation": {"converged": true, "largest_force_left_ev_per_angstrom": 0.022}, "structure_from_the_learned_potential": {"cubic_cell_side_angstrom": 13.904, "positions_angstrom": {"Sb": [[11.0, 1.476, 9.837], [13.437, 13.535, 13.002], [9.572, 1.791, 5.429], [8.712, 0.176, 12.832], [5.615, 3.677, 9.284], [2.653, 3.95, 1.747], [3.124, 0.588, 0.101], [6.792, 12.786, 9.38], [4.952, 4.542, 5.455], [1.451, 11.07, 10.639], [3.789, 12.71, 6.943], [11.794, 9.999, 12.966], [10.533, 5.275, 10.865], [3.954, 8.703, 6.74]], "Se": [[10.143, 12.117, 6.961], [5.848, 6.166, 10.172], [8.822, 3.855, 0.18], [8.06, 4.94, 12.179], [6.971, 3.953, 7.112], [2.021, 3.543, 11.877], [6.094, 13.452, 2.896], [11.853, 12.098, 0.597], [1.775, 12.29, 13.699], [11.638, 8.397, 1.184], [9.694, 0.398, 3.219], [3.011, 6.432, 4.294], [5.656, 3.025, 3.419], [13.37, 4.276, 8.352], [6.477, 7.85, 6.775], [9.073, 7.153, 9.73], [9.217, 10.334, 12.442], [7.403, 1.988, 0.276], [0.792, 5.818, 1.639], [9.83, 3.644, 8.986], [4.359, 10.643, 8.453], [11.276, 0.247, 6.777], [8.296, 4.584, 3.456], [2.633, 1.292, 11.51], [7.32, 0.718, 6.282], [1.125, 5.927, 5.607], [3.193, 4.082, 8.343], [6.949, 12.725, 4.963], [11.435, 1.538, 2.102], [1.058, 9.077, 12.362], [6.071, 12.982, 13.269], [13.526, 2.368, 9.661], [10.995, 11.018, 5.02], [12.557, 2.771, 3.778], [10.403, 5.65, 3.581], [6.453, 9.833, 1.301], [5.66, 11.606, 11.446], [13.046, 6.052, 9.81], [5.761, 6.124, 1.189], [12.942, 12.111, 10.822], [7.796, 9.728, 6.867], [4.388, 1.019, 3.654], [11.222, 6.314, 0.219], [2.127, 12.651, 3.593], [11.809, 7.712, 6.464], [4.653, 0.299, 8.893], [0.678, 9.375, 8.725], [4.558, 10.038, 4.543], [10.686, 8.838, 9.429], [13.73, 13.085, 3.844], [11.002, 1.764, 12.42], [1.358, 13.142, 7.886], [9.594, 10.776, 10.147], [3.25, 2.754, 6.372], [0.201, 1.324, 4.769], [7.837, 1.001, 10.531], [1.146, 1.932, 1.146], [3.723, 4.365, 13.292]], "Te": [[3.495, 8.414, 12.392], [9.041, 9.493, 4.458], [7.06, 7.836, 13.707], [0.103, 11.139, 7.014], [6.773, 6.626, 3.502], [8.828, 10.59, 1.802], [2.269, 10.111, 3.479], [13.533, 7.751, 4.626], [13.498, 5.317, 13.379], [10.522, 5.558, 6.102], [3.456, 6.931, 10.035]]}}, "structure_relaxed_by_dft": {"cubic_cell_side_angstrom": 13.904, "positions_angstrom": {"Sb": [[10.76, 1.148, 10.133], [13.196, 13.513, 13.084], [9.897, 1.904, 5.282], [8.294, 0.056, 13.048], [5.215, 3.969, 9.416], [2.075, 3.692, 1.597], [3.161, 0.646, 13.558], [6.491, 12.336, 9.492], [4.558, 4.681, 5.609], [1.263, 11.061, 10.761], [3.768, 12.709, 6.705], [11.582, 9.901, 12.996], [9.792, 4.831, 11.016], [4.652, 8.477, 6.581]], "Se": [[11.06, 12.596, 7.355], [5.321, 6.63, 9.629], [7.923, 3.914, 0.185], [7.368, 5.047, 12.077], [6.571, 4.266, 7.203], [2.72, 3.744, 11.589], [6.364, 0.111, 3.013], [11.971, 11.814, 0.758], [1.669, 12.41, 13.383], [11.344, 8.387, 1.199], [10.296, 0.277, 3.333], [2.571, 6.713, 3.224], [5.421, 3.551, 3.421], [12.863, 4.511, 9.889], [7.255, 8.222, 6.902], [9.289, 6.554, 9.125], [9.017, 10.296, 12.411], [6.693, 1.954, 0.031], [0.737, 5.956, 1.773], [9.476, 3.14, 9.092], [4.131, 10.512, 8.114], [11.642, 0.94, 7.015], [8.479, 4.563, 3.613], [3.231, 1.433, 11.112], [7.731, 0.904, 6.338], [1.566, 6.843, 5.361], [2.779, 3.905, 8.36], [7.086, 12.984, 5.026], [12.075, 1.493, 2.187], [0.798, 9.063, 12.458], [5.233, 12.844, 13.342], [13.229, 2.22, 10.154], [12.206, 11.31, 5.836], [13.462, 2.337, 3.835], [10.712, 5.322, 3.376], [6.388, 10.129, 1.116], [4.974, 11.479, 11.456], [13.625, 5.666, 11.832], [5.596, 6.495, 1.482], [12.813, 12.212, 10.83], [8.4, 10.169, 6.253], [4.459, 1.375, 3.514], [10.403, 6.52, 0.131], [3.089, 12.458, 2.793], [11.82, 7.514, 6.366], [5.001, 0.269, 8.396], [0.141, 9.41, 8.837], [5.14, 9.601, 4.281], [10.711, 8.371, 9.595], [0.763, 12.71, 3.251], [10.383, 1.625, 12.7], [1.388, 13.018, 7.942], [9.408, 10.235, 10.062], [3.065, 2.688, 6.352], [0.49, 0.373, 4.908], [7.615, 0.488, 10.589], [0.494, 2.438, 0.08], [3.823, 4.318, 13.554]], "Te": [[3.27, 8.571, 12.977], [9.529, 9.549, 3.995], [6.937, 7.961, 13.757], [0.717, 10.772, 6.82], [6.893, 6.614, 3.674], [8.557, 11.112, 1.98], [2.99, 9.868, 2.938], [13.56, 8.419, 4.712], [12.385, 4.76, 13.844], [11.742, 5.085, 5.675], [3.06, 7.375, 10.446]]}}, "notes_on_the_results": {"why_null": "Values of r2scan_gap_ev and hse06_gap_ev that aren't known to be sound are left out."}, "run_times": ["the first learned potential's quench at 0.5 K/ps in LAMMPS, 4 melts to a run, 4 runs (400 to 401 atoms): 8,951 to 9,447 s each on 4 vCPUs (AMD EPYC).", "the second learned potential's quench at 0.5 K/ps in LAMMPS, 16 melts to a run: 5,784 s on 16 vCPUs (AMD EPYC).", "the second learned potential's quench of small cells in LAMMPS, 6 cells to a run: 96 s on 8 vCPUs (Intel Xeon).", "r²SCAN-D3 relaxation of the atoms in the DFT code, 6 cells to a run: 1,177 s on 16 vCPUs (Intel Xeon).", "HSE06 single point, 6 cells to a run: 237 s on 16 vCPUs (Intel Xeon).", "r²SCAN-D3 single point, 6 cells to a run: 38 s on 16 vCPUs (AMD EPYC)."]}